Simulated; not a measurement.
{"property": "how strain changes a point defect's energies", "host": "cuprite Cu2O", "formula": "Cu2O", "defect": "Cl on a site of O paired with N on a site of O", "symbol": "Cl_O–N_O", "method": "Plane-wave PAW DFT, in a supercell of 120 sites with one k-point away from Γ, Gaussian smearing of 0.01 eV and no symmetry, at 0 K and without vibrations, dispersion or spin–orbit coupling. Each charge starts from its own lowest site, structure and spin, which a search of many sites, rebonded shapes and random moves had found in r²SCAN and HSE06, without strain and with an older build. HSE06 relaxed the atoms to 0.005 eV/Å without strain, and to 0.01 at each strain of the series. DD-r²SCAN, r²SCAN and HSEsol each moved the atoms again, without strain. Each method has its own lattice and elastic constants, and its cutoff's middle is 510 eV in HSE06, 570 eV in DD-r²SCAN, 570 eV in r²SCAN and 570 eV in HSEsol. DD-r²SCAN is a dielectric-dependent global hybrid on r²SCAN, whose 12.1% of exact exchange is the inverse of r²SCAN's optical permittivity. Each relaxed cell was searched for lower electronic states, with an open shell's net spin held. A strained one starts from the unstrained structure and magnetic order, so another form may come lower under strain. Dipoles come from the stress less the perfect supercell's, averaged over the defect's own symmetry. Charged formation energies have Kumagai and Oba's correction, with r²SCAN's static permittivity and its slope in the strain. Their dipoles take the band edge's own slope, in place of the program's estimated offset.", "known_error": "Against measurements, and as a share of their mean size, HSE06 missed the volumes of 12 dopants in Si, Ge, GaAs and diamond by 20% on average, the pressure shifts of 16 levels in Si, Ge, GaAs and InP by 19%, and the traceless dipoles of 6 defects in Si and diamond by 26%, with every clear sign right. Most of those levels' shifts are largely the band's own. No other host was checked, and so no oxide or nitride.", "definitions": "Strain and stress are positive in tension. The conventional cell's a lies along x and its b in the plane of x and y, and tensors are listed as xx, yy, zz, yz, xz and xy. The elastic dipole is minus the formation energy's slope in the strain, with the atoms' chemical potentials fixed. The relaxation volume is that energy's slope in the pressure, where 1 Å³ is 6.24 meV/GPa. It's the crystal's change of volume at a fixed number of sites. An atom's listed neighbours are only its nearest, and may leave out bonds that are over about a tenth longer. A charged defect's values depend on where its electrons go, and have the Fermi level tied to the valence band's top unless they name the conduction band. Where a strain splits either edge, dipoles and slopes take its mean, while the series takes the highest valence state and the lowest conduction one. Under biaxial strain the crystal is a film on the named plane with a free face, and under uniaxial stress a bar along the named direction with free sides, both by linear elasticity. Slopes are for the printed orientation under each equivalent plane or direction. The series takes at each sign the one that lowers the energy most, as if the defect could turn. Each charge is oriented and turned by itself, so the difference of two charges' printed slopes needn't be a level's. The values hold only for the printed form and its copies under the host's symmetry. Any form on an unlike site or along an unlike bond wasn't strained, though it can lie close in energy and have slopes of the other sign.", "notes": ["By the search it can also take the charge -1, at which it wasn't strained.", "All the methods share a supercell and k-point that needn't have the host's symmetry. Where an unpaired electron has nearly equal orbitals to choose from, that can pick one or turn the dipole.", "r²SCAN has no value for the charge +1, since an atom moved 0.39 Å from HSE06's structure.", "r²SCAN has no value for the charge 0, since an atom moved 0.45 Å from HSE06's structure."], "host_crystal": {"space_group": "Pn-3m", "a_b_c_Å": {"HSE06": [4.282, 4.282, 4.282], "DD-r²SCAN": [4.249, 4.249, 4.249], "r²SCAN": [4.247, 4.247, 4.247], "HSEsol": [4.227, 4.227, 4.227]}, "volume_per_atom_Å3": {"HSE06": 13.08, "DD-r²SCAN": 12.78, "r²SCAN": 12.77, "HSEsol": 12.59}, "bulk_modulus_GPa": {"HSE06": 114, "DD-r²SCAN": 126, "r²SCAN": 128, "HSEsol": 129}, "elastic_constants_in_HSE06_GPa": {"C11": 127, "C12": 108, "C44": 13}, "band_gap_eV": {"HSE06": 1.97, "DD-r²SCAN": 1.83, "r²SCAN": 0.79, "HSEsol": 2.05}, "gap_under_pressure_meV_per_GPa": {"HSE06": 23.9, "DD-r²SCAN": 20.7, "r²SCAN": 18.2, "HSEsol": 23.0}, "dipole_to_add_per_unit_charge_for_the_conduction_band_in_HSE06_eV": [2.7, 2.7, 2.7, 0.0, 0.0, 0.0]}, "states": [{"charge": 1, "net_spin_μB": 1, "structure_in_HSE06": {"point_group_within_0.04_Å": "1", "in_words": "One Cl has 3 Cu at 2.15 to 2.17 Å, and lies 0.33 Å from a site of O, which in the perfect crystal has 4 neighbours at a mean 1.85 Å. One N has 5 Cu at 1.84 to 1.91 Å, and lies 0.17 Å from a site of O, which in the perfect crystal has 4 neighbours at a mean 1.85 Å. One Cu lies between the sites, with 1 O at 1.88 Å, 1 N at 1.91 Å and 5 Cu at 2.40 to 2.51 Å. A site of Cu, which in the perfect crystal has 2 neighbours at a mean 1.85 Å, is empty, with 1 Cl at 1.52 Å and 1 O at 2.08 Å from its middle. The host's other largest moves are Cu by 0.33 Å and Cu by 0.30 Å. The largest moments, in μB, are 0.17 on Cu and 0.11 on Cu.", "nearest_atoms_Å": ["Cl 1.89 0.39 -0.36", "Cu -0.83 -0.48 0.44", "N -2.05 0.57 -0.58", "Cu -3.16 1.61 -1.61", "Cu -1.21 -0.40 -1.92", "O -0.19 -1.72 1.69", "Cu -1.21 1.94 0.39", "Cu -3.34 -0.40 0.38", "Cu 3.19 1.75 0.70", "Cu 3.21 -0.66 -1.71", "Cu 0.89 1.78 -1.69", "Cu -1.17 -0.66 2.85", "Cu -1.20 -2.92 0.64"]}, "Bader_charges_and_volumes_in_HSE06": "Cl -0.56 e and 20.9 Å³; N -1.24 e and 10.3 Å³; Cu +0.52 e and 13.0 Å³; the perfect host's Cu +0.58 e and 14.2 Å³; the perfect host's O -1.16 e and 10.9 Å³", "elastic_dipole_eV": {"HSE06": [10.5, 12.2, 10.6, 0.9, -0.4, 0.1], "DD-r²SCAN": [9.4, 10.9, 9.3, 0.9, -0.1, -0.2], "HSEsol": [9.8, 11.5, 9.9, 0.9, -0.2, -0.1]}, "relaxation_volume_Å3": {"HSE06": 15.6, "DD-r²SCAN": 12.5, "HSEsol": 12.9}, "relaxation_volume_with_the_Fermi_level_at_the_conduction_band_Å3": {"HSE06": 19.4, "DD-r²SCAN": 15.8, "HSEsol": 16.6}, "slopes_of_the_formation_energy": {"meV_per_%_of_biaxial_strain": {"(0 0 1)": {"HSE06": -47, "DD-r²SCAN": -41, "HSEsol": -41}, "(0 1 0)": {"HSE06": -5, "DD-r²SCAN": 4, "HSEsol": 3}, "(1 0 0)": {"HSE06": -49, "DD-r²SCAN": -38, "HSEsol": -42}}, "meV_per_%_of_strain_under_uniaxial_stress": {"[1 1 0]": {"HSE06": -17, "DD-r²SCAN": -9, "HSEsol": -11}, "[1 0 1]": {"HSE06": 4, "DD-r²SCAN": 2, "HSEsol": 3}, "[1 0 -1]": {"HSE06": -7, "DD-r²SCAN": 0, "HSEsol": -2}, "[1 -1 0]": {"HSE06": -14, "DD-r²SCAN": -14, "HSEsol": -14}, "[0 1 1]": {"HSE06": -29, "DD-r²SCAN": -23, "HSEsol": -25}, "[0 1 -1]": {"HSE06": -4, "DD-r²SCAN": 2, "HSEsol": -1}}}}, {"charge": 0, "net_spin_μB": 0, "structure_in_HSE06": {"point_group_within_0.1_Å": "m", "in_words": "One N has 5 Cu at 1.84 to 1.92 Å, and lies 0.19 Å from a site of O, which in the perfect crystal has 4 neighbours at a mean 1.85 Å. One Cl has 3 Cu at 2.15 to 2.17 Å, and lies 0.35 Å from a site of O, which in the perfect crystal has 4 neighbours at a mean 1.85 Å. One Cu lies between the sites, with 1 O at 1.88 Å, 1 N at 1.92 Å and 5 Cu at 2.42 to 2.50 Å. A site of Cu, which in the perfect crystal has 2 neighbours at a mean 1.85 Å, is empty, with 1 Cl at 1.51 Å and 1 O at 2.11 Å from its middle. The host's other largest moves are Cu by 0.33 Å and Cu by 0.31 Å.", "nearest_atoms_Å": ["N 2.04 -0.58 -0.58", "Cl -1.87 -0.37 -0.38", "Cu 0.82 0.46 0.48", "Cu 3.16 -1.61 -1.61", "Cu 1.21 -1.93 0.41", "Cu 1.20 0.41 -1.92", "Cu 3.31 0.39 0.39", "O 0.19 1.70 1.74", "Cu -3.19 -1.72 0.66", "Cu -3.18 0.66 -1.74", "Cu -0.77 -1.69 -1.71", "Cu 1.16 2.88 0.66", "Cu 1.20 0.64 2.91"]}, "Bader_charges_and_volumes_in_HSE06": "N -1.27 e and 10.4 Å³; Cl -0.56 e and 20.8 Å³; Cu +0.47 e and 13.0 Å³", "elastic_dipole_eV": {"HSE06": [9.8, 11.5, 11.5, -0.6, 0.3, 0.3], "DD-r²SCAN": [8.7, 10.2, 10.2, -0.4, 0.0, 0.0], "HSEsol": [9.1, 10.8, 10.8, -0.5, 0.1, 0.1]}, "relaxation_volume_Å3": {"HSE06": 15.4, "DD-r²SCAN": 12.3, "HSEsol": 12.7}, "slopes_of_the_formation_energy": {"meV_per_%_of_biaxial_strain": {"(0 0 1), (0 1 0)": {"HSE06": -18, "DD-r²SCAN": -11, "HSEsol": -11}, "(1 0 0)": {"HSE06": -64, "DD-r²SCAN": -51, "HSEsol": -56}}, "meV_per_%_of_strain_under_uniaxial_stress": {"[1 1 0], [1 0 1]": {"HSE06": -10, "DD-r²SCAN": -3, "HSEsol": -5}, "[1 0 -1], [1 -1 0]": {"HSE06": -2, "DD-r²SCAN": -3, "HSEsol": -2}, "[0 1 1]": {"HSE06": -14, "DD-r²SCAN": -8, "HSEsol": -11}, "[0 1 -1]": {"HSE06": -29, "DD-r²SCAN": -21, "HSEsol": -24}}}}], "levels": [{"transition": "(+1/0)", "above_the_valence_band_eV": {"HSE06": 0.13, "DD-r²SCAN": 0.13, "HSEsol": 0.11}, "growth_of_its_distance_from_the_valence_band_meV_per_GPa": {"HSE06": -1, "DD-r²SCAN": -1, "HSEsol": -1}, "growth_of_its_distance_from_the_conduction_band_meV_per_GPa": {"HSE06": 25, "DD-r²SCAN": 22, "HSEsol": 24}}], "agreement_of_the_methods": "Each of the defect's volumes and slopes has 3 methods. Of the 14 that aren't close to zero, they agree on every sign, and their range is a median 20% of the largest size.", "series_in_HSE06": {"hydrostatic_pressure": {"volume_change_%": [-1.5, 0.0, 1.5], "pressure_GPa": [1.77, 0.0, -1.64], "band_gap_eV": [2.007, 1.966, 1.925], "charge_+1": {"change_in_formation_energy_meV": [159, 0, -174], "the_same_at_the_conduction_band_meV": [201, 0, -215], "mean_distance_from_Cl_to_its_3_nearest_Cu_Å": [2.151, 2.16, 2.169], "mean_distance_from_N_to_its_5_nearest_Cu_Å": [1.863, 1.87, 1.878]}, "charge_0": {"change_in_formation_energy_meV": [156, 0, -172], "mean_distance_from_N_to_its_5_nearest_Cu_Å": [1.866, 1.873, 1.88], "mean_distance_from_Cl_to_its_3_nearest_Cu_Å": [2.148, 2.157, 2.166]}, "(+1/0)_above_the_valence_band_eV": [0.13, 0.133, 0.135]}, "biaxial_strain_on_(0 0 1)_unless_another_is_named": {"strain_%": [-2.0, -1.0, 0.0, 1.0, 2.0], "stress_GPa": [-1.04, -0.52, 0.0, 0.51, 1.02], "volume_change_per_unit_strain": 0.3, "band_gap_eV": [1.921, 1.945, 1.966, 1.904, 1.847], "rise_of_the_valence_top_beyond_its_mean_slope_meV": [54, 27, 0, 51, 96], "charge_+1": {"plane": ["(0 1 0)", "(0 1 0)", null, "(1 0 0)", "(1 0 0)"], "change_in_formation_energy_meV": [71, 34, 0, 4, 5], "the_same_at_the_conduction_band_meV": [26, 13, 0, -57, -113], "mean_distance_from_Cl_to_its_3_nearest_Cu_Å": [2.156, 2.158, 2.16, 2.161, 2.163], "mean_distance_from_N_to_its_5_nearest_Cu_Å": [1.868, 1.869, 1.87, 1.872, 1.874]}, "charge_0": {"plane": ["(0 0 1)", "(0 0 1)", null, "(1 0 0)", "(1 0 0)"], "change_in_formation_energy_meV": [44, 21, 0, -63, -124], "mean_distance_from_N_to_its_5_nearest_Cu_Å": [1.871, 1.872, 1.873, 1.875, 1.876], "mean_distance_from_Cl_to_its_3_nearest_Cu_Å": [2.153, 2.156, 2.157, 2.159, 2.16]}, "(+1/0)_above_the_valence_band_eV": [0.106, 0.12, 0.133, 0.066, 0.004]}, "uniaxial_stress_along_[1 1 0]_unless_another_is_named": {"strain_%": [-1.0, 0.0, 1.0], "stress_GPa": [-0.35, 0.0, 0.35], "volume_change_per_unit_strain": 0.1, "band_gap_eV": [1.945, 1.966, 1.945], "rise_of_the_valence_top_beyond_its_mean_slope_meV": [23, 0, 17], "charge_+1": {"direction": ["[1 0 1]", null, "[0 1 1]"], "change_in_formation_energy_meV": [19, 0, -11], "the_same_at_the_conduction_band_meV": [-1, 0, -32], "mean_distance_from_Cl_to_its_3_nearest_Cu_Å": [2.158, 2.16, 2.161], "mean_distance_from_N_to_its_5_nearest_Cu_Å": [1.869, 1.87, 1.87]}, "charge_0": {"direction": ["[1 0 -1]", null, "[0 1 -1]"], "change_in_formation_energy_meV": [1, 0, -29], "mean_distance_from_N_to_its_5_nearest_Cu_Å": [1.873, 1.873, 1.874], "mean_distance_from_Cl_to_its_3_nearest_Cu_Å": [2.156, 2.157, 2.158]}, "(+1/0)_above_the_valence_band_eV": [0.115, 0.133, 0.115]}}, "run_times": ["HSE06 relaxation and search for lower states of the perfect supercell, in the DFT code (120 atoms): 37 s on one H200.", "HSE06 relaxation and search for lower states, in the DFT code, 2 runs (120 atoms): 40 to 68 s each on one H100.", "HSE06 relaxations and searches for lower states under strain of the perfect supercell, in the DFT code, 6 runs (120 atoms): 62 to 123 s each on one H200.", "HSE06 relaxations and searches for lower states under strain of the perfect supercell, in the DFT code (120 atoms): 118 s on one H100.", "HSE06 relaxations and searches for lower states under strain, in the DFT code, 2 runs (120 atoms): 254 to 260 s each on one H100.", "HSE06 relaxations and searches for lower states under strain of the perfect supercell, in the DFT code (120 atoms): 4,237 s on 16 vCPUs (Intel Xeon).", "DD-r²SCAN relaxation and search for lower states of the perfect supercell, in the DFT code (120 atoms): 50 s on one H100.", "DD-r²SCAN relaxation and search for lower states, in the DFT code, 2 runs (120 atoms): 49 to 86 s each on one H100.", "r²SCAN relaxation and search for lower states of the perfect supercell, in the DFT code (120 atoms): 319 s on 8 vCPUs (AMD EPYC).", "r²SCAN relaxation and search for lower states, in the DFT code, 2 runs (120 atoms): 462 to 1,122 s each on 8 vCPUs (AMD EPYC 9755).", "HSEsol relaxation and search for lower states of the perfect supercell, in the DFT code (120 atoms): 57 s on one H200.", "HSEsol relaxation and search for lower states, in the DFT code, 2 runs (120 atoms): 53 to 85 s each on one H100."]}